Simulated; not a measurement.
{"series": "Wet etching by HF₂⁻, with 3 further water molecules: Si(OH)₃ bound to SiH₃ through a bridge", "what_changes": "the bridge", "about": "These values are gathered from the members' own records, and the series may have further members that aren't given here. A pair of members is compared in the methods that have both. The methods disagree on it if two put it in opposite orders, each by more than any stated margin, and it's otherwise too close to tell if one is within that margin. Signs are counted likewise. A percentage is null where the mean size is within the margin. Agreement between methods doesn't show that they're right.", "quantities": [{"quantity": "the free-energy barrier at 25 °C, in kJ/mol, as the largest rise from the separate reactants, their complex or an intermediate", "methods_and_checks": ["Each cluster is a free molecule, whose name gives the bond that breaks after a dash, or as atoms 1 and 2 of its SMILES, and one step's rate isn't a film's etch rate. The functionals' values are def2-TZVPD single points by PySCF 2.15.1, in SMD water unless another continuum is named, on B3LYP-D4's structures, which a learned potential proposed, and with B3LYP-D4's vibrations. Any CCSD(T) is Psi4 1.11's DLPNO, with MP2's correction to the basis limit and ωB97M-V's solvation. The separate reactants are the cluster alone, and the etchant with its waters, each at 1 mol/L but for water, which is pure. Every method's barrier is along the path whose top is the lowest found by ωB97M-V, though it may start from a minimum beside that path, and every method's highest free energy is on that same path, which needn't be the lowest by the other methods. These calculations missed their check against measurements. ωB97M-V's barriers are 13 kJ/mol (17%) off on average for molecules in water, and order 49 of 53 clearly different pairs rightly, but its differences are about as far off as the measured ones are large. Against films' etch rates it's 27 kJ/mol (30%) off for Si, Ge and their compounds, and 44 (54%) too low for metals' oxides. It orders only 24 of 35 clear pairs of films rightly, and wrongly makes nitride faster than silica in dilute HF, and Ge slower than Si in H₂O₂."], "members": [{"member": "Si(OH)₃–OSiH₃", "note": "Associative.", "ωB97M-V": 54.3, "PBE0-D3(BJ)": 54.3, "r²SCAN-D4": 41.3, "LC-ωPBE-D3(BJ)": 61.2, "CCSD(T)": 66.5, "ωB97M-V in C-PCM": 50.2}, {"member": "Si(OH)₃–NHSiH₃", "note": "Associative.", "ωB97M-V": 66.3, "PBE0-D3(BJ)": 60.8, "r²SCAN-D4": 45.4, "LC-ωPBE-D3(BJ)": 69.0, "CCSD(T)": 76.8, "ωB97M-V in C-PCM": 66.6}, {"member": "Si(OH)₃–N(SiH₃)₂", "note": "Associative.", "ωB97M-V": 75.8, "PBE0-D3(BJ)": 71.8, "r²SCAN-D4": 55.8, "LC-ωPBE-D3(BJ)": 79.9, "CCSD(T)": 88.0, "ωB97M-V in C-PCM": 74.3}, {"member": "Si(OH)₃–CH₂SiH₃", "note": "Associative.", "ωB97M-V": 152.7, "PBE0-D3(BJ)": 146.3, "r²SCAN-D4": 135.0, "LC-ωPBE-D3(BJ)": 170.4, "CCSD(T)": 157.1, "ωB97M-V in C-PCM": 145.8}], "agreement": {"margin": 4.0, "all methods": {"on_each_member's_sign": {"agree": 4, "disagree": 0}, "on_each_pair's_order": {"agree": 6, "disagree": 0}}, "PBE0-D3(BJ) against ωB97M-V": {"on_each_member's_sign": {"agree": 4, "disagree": 0}, "on_each_pair's_order": {"agree": 6, "disagree": 0}, "mean_difference": -3.97, "mean_absolute_difference_as_percent_of_the_mean_size": 4.6, "mean_absolute_difference_in_changes_between_members_as_percent_of_their_mean_size": 6.8}, "r²SCAN-D4 against ωB97M-V": {"on_each_member's_sign": {"agree": 4, "disagree": 0}, "on_each_pair's_order": {"agree": 6, "disagree": 0}, "mean_difference": -17.9, "mean_absolute_difference_as_percent_of_the_mean_size": 20.5, "mean_absolute_difference_in_changes_between_members_as_percent_of_their_mean_size": 8.5}, "LC-ωPBE-D3(BJ) against ωB97M-V": {"on_each_member's_sign": {"agree": 4, "disagree": 0}, "on_each_pair's_order": {"agree": 6, "disagree": 0}, "mean_difference": 7.85, "mean_absolute_difference_as_percent_of_the_mean_size": 9.0, "mean_absolute_difference_in_changes_between_members_as_percent_of_their_mean_size": 15.7}, "CCSD(T) against ωB97M-V": {"on_each_member's_sign": {"agree": 4, "disagree": 0}, "on_each_pair's_order": {"agree": 6, "disagree": 0}, "mean_difference": 9.83, "mean_absolute_difference_as_percent_of_the_mean_size": 11.3, "mean_absolute_difference_in_changes_between_members_as_percent_of_their_mean_size": 8.2}, "ωB97M-V in C-PCM against ωB97M-V": {"on_each_member's_sign": {"agree": 4, "disagree": 0}, "on_each_pair's_order": {"agree": 6, "disagree": 0}, "mean_difference": -3.05, "mean_absolute_difference_as_percent_of_the_mean_size": 3.7, "mean_absolute_difference_in_changes_between_members_as_percent_of_their_mean_size": 7.9}}}, {"quantity": "the path's highest free energy above the separate reactants at 25 °C, in kJ/mol", "methods_and_checks": ["Each cluster is a free molecule, whose name gives the bond that breaks after a dash, or as atoms 1 and 2 of its SMILES, and one step's rate isn't a film's etch rate. The functionals' values are def2-TZVPD single points by PySCF 2.15.1, in SMD water unless another continuum is named, on B3LYP-D4's structures, which a learned potential proposed, and with B3LYP-D4's vibrations. Any CCSD(T) is Psi4 1.11's DLPNO, with MP2's correction to the basis limit and ωB97M-V's solvation. The separate reactants are the cluster alone, and the etchant with its waters, each at 1 mol/L but for water, which is pure. Every method's barrier is along the path whose top is the lowest found by ωB97M-V, though it may start from a minimum beside that path, and every method's highest free energy is on that same path, which needn't be the lowest by the other methods. These calculations missed their check against measurements. ωB97M-V's barriers are 13 kJ/mol (17%) off on average for molecules in water, and order 49 of 53 clearly different pairs rightly, but its differences are about as far off as the measured ones are large. Against films' etch rates it's 27 kJ/mol (30%) off for Si, Ge and their compounds, and 44 (54%) too low for metals' oxides. It orders only 24 of 35 clear pairs of films rightly, and wrongly makes nitride faster than silica in dilute HF, and Ge slower than Si in H₂O₂."], "members": [{"member": "Si(OH)₃–OSiH₃", "ωB97M-V": 54.3, "PBE0-D3(BJ)": 54.3, "r²SCAN-D4": 41.3, "LC-ωPBE-D3(BJ)": 61.2, "CCSD(T)": 66.5, "ωB97M-V in C-PCM": 50.2}, {"member": "Si(OH)₃–NHSiH₃", "ωB97M-V": 66.3, "PBE0-D3(BJ)": 60.8, "r²SCAN-D4": 45.4, "LC-ωPBE-D3(BJ)": 69.0, "CCSD(T)": 76.8, "ωB97M-V in C-PCM": 66.6}, {"member": "Si(OH)₃–N(SiH₃)₂", "ωB97M-V": 75.8, "PBE0-D3(BJ)": 71.8, "r²SCAN-D4": 55.8, "LC-ωPBE-D3(BJ)": 79.9, "CCSD(T)": 88.0, "ωB97M-V in C-PCM": 74.3}, {"member": "Si(OH)₃–CH₂SiH₃", "ωB97M-V": 152.7, "PBE0-D3(BJ)": 146.3, "r²SCAN-D4": 135.0, "LC-ωPBE-D3(BJ)": 170.4, "CCSD(T)": 157.1, "ωB97M-V in C-PCM": 145.8}], "agreement": {"margin": 4.0, "all methods": {"on_each_member's_sign": {"agree": 4, "disagree": 0}, "on_each_pair's_order": {"agree": 6, "disagree": 0}}, "PBE0-D3(BJ) against ωB97M-V": {"on_each_member's_sign": {"agree": 4, "disagree": 0}, "on_each_pair's_order": {"agree": 6, "disagree": 0}, "mean_difference": -3.97, "mean_absolute_difference_as_percent_of_the_mean_size": 4.6, "mean_absolute_difference_in_changes_between_members_as_percent_of_their_mean_size": 6.8}, "r²SCAN-D4 against ωB97M-V": {"on_each_member's_sign": {"agree": 4, "disagree": 0}, "on_each_pair's_order": {"agree": 6, "disagree": 0}, "mean_difference": -17.9, "mean_absolute_difference_as_percent_of_the_mean_size": 20.5, "mean_absolute_difference_in_changes_between_members_as_percent_of_their_mean_size": 8.5}, "LC-ωPBE-D3(BJ) against ωB97M-V": {"on_each_member's_sign": {"agree": 4, "disagree": 0}, "on_each_pair's_order": {"agree": 6, "disagree": 0}, "mean_difference": 7.85, "mean_absolute_difference_as_percent_of_the_mean_size": 9.0, "mean_absolute_difference_in_changes_between_members_as_percent_of_their_mean_size": 15.7}, "CCSD(T) against ωB97M-V": {"on_each_member's_sign": {"agree": 4, "disagree": 0}, "on_each_pair's_order": {"agree": 6, "disagree": 0}, "mean_difference": 9.83, "mean_absolute_difference_as_percent_of_the_mean_size": 11.3, "mean_absolute_difference_in_changes_between_members_as_percent_of_their_mean_size": 8.2}, "ωB97M-V in C-PCM against ωB97M-V": {"on_each_member's_sign": {"agree": 4, "disagree": 0}, "on_each_pair's_order": {"agree": 6, "disagree": 0}, "mean_difference": -3.05, "mean_absolute_difference_as_percent_of_the_mean_size": 3.7, "mean_absolute_difference_in_changes_between_members_as_percent_of_their_mean_size": 7.9}}}]}